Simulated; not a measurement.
{"formula": "Y4MnSn8", "space_group": "Pmm2", "property": "magnetic ground state among collinear orders", "method": {"name": "r²SCAN", "program": "dft", "known_error": "On metals of V to Ni other than oxides and halides in our tests, it told rightly whether a magnet has a net moment or is an antiferromagnet in 82 of 96, made strong magnets' net moments 14% too large on average, and gave moments to 13 of 22 that have no magnetic order. Its competing phases and elements may have used any of our builds. Put on one zero, their energies agreed within 0.13 meV per atom in nine of ten, but about one magnetic run in fifty ended in another state."}, "notes": ["The moments are spins alone, and a site's is that within a sphere whose radius is about 0.4 of its atom's shortest bond.", "The values with spin–orbit coupling rest on a further run, with no atom moved and the spins started along c. All the others leave it out.", "Plain r²SCAN's moments in the antiferromagnetic metals that we tested were about right where the measured ones are large, but 1 to 2 μB too high where those are about 2 μB or less. Plain r²SCAN also gives moments, small or large, to many metals that have no magnetic order."], "caution": "Some of these results are doubtful; see the notes after them.", "structure": {"cell": {"a": 4.443, "b": 4.348, "c": 17.315}, "sites": [["Y", "1a", 0, 0, 0], ["Y", "1b", 0, 0.5, 0.1972], ["Y", "1c", 0.5, 0, 0.4838], ["Y", "1d", 0.5, 0.5, 0.6993], ["Mn", "1a", 0, 0, 0.7749], ["Sn", "1a", 0, 0, 0.3426], ["Sn", "1a", 0, 0, 0.6267], ["Sn", "1b", 0, 0.5, 0.5136], ["Sn", "1b", 0, 0.5, 0.8646], ["Sn", "1c", 0.5, 0, 0.1604], ["Sn", "1c", 0.5, 0, 0.8604], ["Sn", "1d", 0.5, 0.5, 0.0452], ["Sn", "1d", 0.5, 0.5, 0.337]], "relaxed_in": "r²SCAN", "starting_structure": "a guess, made by putting other elements into a known structure and scaling its cell"}, "values": {"magnetic_order": "antiferromagnetic", "kind_of_order_is_decided_in_this_method": true, "net_moment_μB_per_formula_unit": 0.0, "site_moments_μB": {"Mn": [3.64, -3.64]}, "with_spin_orbit": {"sizes_of_spin_moments_μB": {"Mn": 3.65}}, "without_it_on_the_same_k_points": {"sizes_of_spin_moments_μB": {"Mn": 3.65}}, "list_of_orders": [{"order": "the ground state's order (spins opposed in none of the Mn–Mn pairs at 4.36 Å, all at 4.43 Å and none at 17.33 Å)", "energy_meV_per_magnetic_atom": -52}, {"order": "spins opposed in none of the Mn–Mn pairs at 4.36 Å, all at 4.43 Å and all at 17.33 Å", "energy_meV_per_magnetic_atom": -50}, {"order": "spins opposed in all of the Mn–Mn pairs at 4.36 Å, none at 4.43 Å and all at 17.33 Å", "energy_meV_per_magnetic_atom": -36}, {"order": "spins opposed in all of the Mn–Mn pairs at 4.36 Å, none at 4.43 Å and none at 17.33 Å", "energy_meV_per_magnetic_atom": -34}, {"order": "parallel spins", "energy_meV_per_magnetic_atom": 0}]}, "ground_state": {"method": "r²SCAN", "program": "dft", "energy_above_hull_meV_per_atom": 41}, "notes_on_the_results": {"notes": ["By their coarse meshes of k-points, the list's energies can be several meV off.", "Spins are parallel out to 4.35 Å, and opposed in all of the Mn–Mn pairs at 4.44 Å and in all at 6.22 Å. The spins form alternating (100) layers, 4.4 Å apart.", "This is the lowest state found from eight collinear starts. The list's distances and energies, per Mn, are from rougher runs with fewer k-points, on the structure relaxed from parallel spins. With the two compared states relaxed and with the full k-points, this state lies 41 meV per Mn below parallel spins. The list leaves out further states, from −12.9 up."]}}